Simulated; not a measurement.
{"formula": "Sc2NTe", "space_group": "R-3m", "property": "orbital make-up of the electronic states", "method": {"name": "r²SCAN, with Löwdin's projections of the states", "program": "our DFT code", "known_error": "In our tests on 61 crystals, our DFT code and VASP agreed within 0.05 eV on a centre and 1 point on a share nine times in ten, but another choice of orbitals often changes a share by 10 to 60% of itself, and typically moves a centre by 0.1 eV, or by 0.3 for an early metal's d and 0.7 for a metal's p."}, "notes": ["Our DFT code projects the states on free atoms' orbitals, made orthogonal by Löwdin's method, and our own script averages over energy, so counts and shares are approximate.", "A shell's centre is the mean energy of the middle 80% of its filled states, over all its element's atoms, and its marks are the means around their 10% and 90% points. Its count includes its share of the bonds, so a formally empty shell has one too.", "What a shell has below the lowest energy that is counted, as in the 2s bands of N, O and F, is left out, so its count can be short.", "Energies are from the Fermi level, and states are counted down to −12 eV, or −17 for Te 5s. A shell may have gaps between its marks, so its centre is a mean and needn't be a level. Weight in a distant band can pull a mark far out, and the centre too.", "Densities of states are of both spins, and are converged to about 5%, except beside narrow peaks and in dips. Those at the Fermi level are averaged over about 0.1 eV, so beside a steep edge they take in its tail.", "The rest of the states lies in shells that aren't named, such as most elements' outer s, or in no orbital, as between the atoms. Most metals' empty p shells aren't projected on, so their neighbours' counts and shares take in part of that weight.", "The d shell of Sc is wide enough to take in part of the neighbours' states, so its weight in the filled states and at the Fermi level can be too high.", "These states are calculated without spin–orbit coupling, which would split Te 5p."], "values": {"filled_shells": {"Sc 3d": {"electrons_per_atom": 1.7, "centre_eV": -2.83, "lower_mark_eV": -5.3, "upper_mark_eV": -0.2}, "N 2p": {"electrons_per_atom": 4.3, "centre_eV": -4.07, "lower_mark_eV": -5.3, "upper_mark_eV": -3.3}, "Te 5s": {"electrons_per_atom": 1.7, "centre_eV": -12.23, "lower_mark_eV": -13.3, "upper_mark_eV": -9.9}, "Te 5p": {"electrons_per_atom": 4.5, "centre_eV": -3.82, "lower_mark_eV": -5.9, "upper_mark_eV": -1.3}}, "states_at_the_fermi_level_per_eV_per_atom": 0.62, "mean_states_per_eV_per_atom_in_ranges_from_the_fermi_level": {"−1.5 to 0 eV": 0.29, "−0.3 to 0 eV": 0.53, "0 to 0.3 eV": 0.48, "0 to 1.5 eV": 0.49}, "shares_at_the_fermi_level_percent": {"Sc 3d": 83, "Te 5p": 8, "N 2p": 3, "the rest": 5}, "states_at_the_fermi_level_per_eV_per_atom_of_its_element": {"Sc 3d": 1.04, "N 2p": 0.078, "Te 5s": 0.011, "Te 5p": 0.21}}, "structure": {"cell": {"a": 3.518, "c": 19.409}, "sites": [["Sc", "6c", 0, 0, 0.275], ["N", "3a", 0, 0, 0], ["Te", "3b", 0, 0, 0.5]], "relaxed_in": "r²SCAN", "starting_structure": "a guess, made by putting other elements into a known structure and scaling its cell"}, "ground_state": {"method": "r²SCAN", "program": "our DFT code", "energy_above_hull_meV_per_atom": 268, "magnetic_order": "none"}, "notes_on_the_results": {"notes": ["Within 1.5 eV of the Fermi level the density of states, per eV and atom and averaged over about 0.1 eV, is highest (0.99) at +1.10 eV. It stays above half of that from +0.88 to +1.38 eV. Within 1.5 eV of the Fermi level it is lowest (0.14) at −1.05 eV."]}, "run_times": {"this_property": ["Our DFT code, r²SCAN single point with density of states (4 atoms, 12×12×12 k-mesh, 22×22×22 k-mesh for the density of states): 14 s on 16 vCPUs (Intel Xeon)."]}}